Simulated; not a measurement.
{"series": "Core-level shifts of the host's atoms around a guest on a site of Ge next to In on a site of Ge in germanium", "what_changes": "the guest and the charge, and with them at times the shape or the kind of site", "about": "These values are gathered from the members' own records, and the series may have further members that aren't given here. A pair of members is compared in the methods that have both. The methods disagree on it if two put it in opposite orders, each by more than any stated margin, and it's otherwise too close to tell if one is within that margin. Signs are counted likewise. A percentage is null where the mean size is within the margin. Agreement between methods doesn't show that they're right.", "quantities": [{"quantity": "the Ge 2p shift of the defect's own Ge, or else of the one whose bonds it changes most, or if our count of bonds finds none, of the one within 5.5 Å that has the largest initial-state shift, against its own site in the perfect crystal (or, if it's on none, the mean of the sites), in eV", "methods_and_checks": ["Each is a ΔSCF shift in VASP, with a whole core hole, on r²SCAN's structure in a cell of 216 sites, and is positive for a higher binding energy. A small v is a vacancy. This method missed its lab check: r²SCAN's shifts of hosts' atoms were a mean 56% off those measured for the same bonds at surfaces, at interfaces and in films, mostly too large at charged defects and too small at neutral ones, and its shifts of guests were 89% off. That of Si–H in silicon had the wrong sign, and no metal's line was checked. With one k-point, atoms that should be alike beside a deep defect in silicon can differ in their places and shifts, and the most shifted of them is the one given. This host's narrow gap probably gives it the same error."], "members": [{"member": "As_Ge–In_Ge(0)", "note": "The Ge is on or near a site of its own, 2.6 Å from the nearest part of the defect, and has 3 Ge at 2.42 to 2.43 Å and 1 In at 2.55 Å.", "r²SCAN": -0.38, "HSE06": -0.39, "PBEsol": -0.33}, {"member": "Bi_Ge–In_Ge(0)", "note": "The Ge is on or near a site of its own, 2.5 Å from the nearest part of the defect, and has 3 Ge at 2.42 to 2.43 Å and 1 In at 2.53 Å.", "r²SCAN": -0.37, "HSE06": -0.38, "PBEsol": -0.32}, {"member": "C_Ge–In_Ge(-1)", "note": "The Ge is on or near a site of its own, 2.1 Å from the nearest part of the defect, and has 1 C at 2.05 Å and 3 Ge at 2.48 to 2.51 Å.", "r²SCAN": 0.11, "HSE06": 0.12, "PBEsol": 0.09}, {"member": "In_Ge–In_Ge(0)", "note": "The Ge is on or near a site of its own, 2.5 Å from the nearest part of the defect, and has 3 Ge at 2.43 to 2.46 Å and 1 In at 2.54 Å.", "r²SCAN": -0.35, "HSE06": -0.34, "PBEsol": -0.33}], "agreement": {"margin": 0.1, "all methods": {"on_each_member's_sign": {"agree": 3, "disagree": 0, "too_close_to_tell": 1}, "on_each_pair's_order": {"agree": 3, "disagree": 0, "too_close_to_tell": 3}}, "HSE06 against r²SCAN": {"on_each_member's_sign": {"agree": 4, "disagree": 0}, "on_each_pair's_order": {"agree": 3, "disagree": 0, "too_close_to_tell": 3}, "mean_difference": 0.0, "mean_absolute_difference_as_percent_of_the_mean_size": 3.3, "mean_absolute_difference_in_changes_between_members_as_percent_of_their_mean_size": 5.4}, "PBEsol against r²SCAN": {"on_each_member's_sign": {"agree": 3, "disagree": 0, "too_close_to_tell": 1}, "on_each_pair's_order": {"agree": 3, "disagree": 0, "too_close_to_tell": 3}, "mean_difference": 0.025, "mean_absolute_difference_as_percent_of_the_mean_size": 11.6, "mean_absolute_difference_in_changes_between_members_as_percent_of_their_mean_size": 16.1}}}]}